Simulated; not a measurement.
{"formula": "K2Ga2As2O7", "space_group": "P-3m1", "property": "effective masses", "method": {"name": "r²SCAN without spin–orbit coupling or phonons, as the bare bands' conductivity masses, averaged over each edge's carriers at 300 K", "program": "The DFT code and BoltzTraP2 26.3.1", "known_error": "We have no test on bands as narrow as its holes', whose masses depend strongly on the functional, and whose real carriers often hop as small polarons, while in our tests the electrons' masses of 12 semiconductors were 8% off HSE06's."}, "notes": ["A carrier's mass is the harmonic mean over directions.", "The distance to the next band is the least at one k-point, among the states within 0.1 eV of the edge.", "Coordinates of k are in the reciprocal axes of the conventional cell.", "The remaining notes are on the crystal's structure and ground state.", "The gap in r²SCAN is typically 20 to 30% too narrow, by our tests."], "structure": {"cell": {"a": 5.552, "c": 8.404}, "sites": [["K", "2d", "1/3", "2/3", 0.4068], ["Ga", "2c", 0, 0, 0.2099], ["As", "2d", "1/3", "2/3", 0.814], ["O", "1a", 0, 0, 0], ["O", "6i", 0.1765, 0.8235, 0.7011]], "relaxed_in": "r²SCAN", "starting_structure": "a guess, made by putting other elements into another crystal's structure, and relaxing or resizing it with learned potentials"}, "values": {"electron_mass_mₑ": 1.7, "electron_masses_by_direction_mₑ": {"in the ab plane": 2.4, "along c": 1.1}, "electron_density_of_states_mass_mₑ": 3.0, "effective_density_of_conduction_states_at_300_K_per_cm3": 1.3e+20, "conduction_bottom_at": "K", "distance_to_the_next_conduction_band_eV": 0.69, "hole_mass_mₑ": 4.4, "hole_masses_by_direction_mₑ": {"in the ab plane": 11, "along c": 2.0}, "hole_density_of_states_mass_mₑ": 12, "effective_density_of_valence_states_at_300_K_per_cm3": 9.9e+20, "valence_top_at": "near k = (0.14, 0.06, 0)", "distance_to_the_next_valence_band_eV": 0.0}, "ground_state": {"method": "r²SCAN", "program": "dft", "energy_above_hull_meV_per_atom": 0, "magnetic_order": "none"}, "run_times": {"this_property": ["r²SCAN single point with band energies, 2 runs (13 atoms, 48 k-points): 5 s (bands at 1 k-point) and 20 s (bands at 38 k-points) on 4 vCPUs (Intel Xeon).", "r²SCAN single point with band energies, 4 runs (13 atoms, 48 k-points): from 8 s (bands at 232 k-points) to 17 s (bands at 320 k-points) on 16 vCPUs, summing to 43 s.", "BoltzTraP2, band interpolation and Boltzmann transport (13 atoms, 5 bands, 489 irreducible k-points): 5 s on 4 vCPUs (Intel Xeon).", "Together these used 13 vCPU-minutes."]}}